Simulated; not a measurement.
{"property": "how strain changes a point defect's energies", "host": "monoclinic ZrO2", "formula": "ZrO2", "defect": "Ta on a site of Zr paired with an interstitial H", "symbol": "Ta_Zr–H_i", "method": "Plane-wave PAW DFT, in a supercell of 144 sites with one k-point away from Γ, Gaussian smearing of 0.01 eV and no symmetry, at 0 K and without vibrations, dispersion or spin–orbit coupling. Each charge starts from its own lowest site, structure and spin, which a search of many sites, rebonded shapes and random moves had found in r²SCAN and HSE06, without strain and with an older build. HSE06 relaxed the atoms to 0.005 eV/Å without strain, and to 0.01 at each strain of the series. DD-r²SCAN and r²SCAN each moved the atoms again, without strain. Each method has its own lattice and elastic constants, and its cutoff's middle is 510 eV in HSE06, 570 eV in DD-r²SCAN and 570 eV in r²SCAN. DD-r²SCAN is a dielectric-dependent global hybrid on r²SCAN, whose 20.6% of exact exchange is the inverse of r²SCAN's optical permittivity. Each relaxed cell was searched for lower electronic states, with an open shell's net spin held. A strained one starts from the unstrained structure and magnetic order, so another form may come lower under strain. Dipoles come from the stress less the perfect supercell's, averaged over the defect's own symmetry. Charged formation energies have Kumagai and Oba's correction, with r²SCAN's static permittivity and its slope in the strain. Their dipoles take the band edge's own slope, in place of the program's estimated offset.", "known_error": "Against measurements, and as a share of their mean size, HSE06 missed the volumes of 12 dopants in Si, Ge, GaAs and diamond by 20% on average, the pressure shifts of 16 levels in Si, Ge, GaAs and InP by 19%, and the traceless dipoles of 6 defects in Si and diamond by 26%, with every clear sign right. Most of those levels' shifts are largely the band's own. No other host was checked, and so no oxide or nitride.", "definitions": "Strain and stress are positive in tension. The conventional cell's a lies along x and its b in the plane of x and y, and tensors are listed as xx, yy, zz, yz, xz and xy. The elastic dipole is minus the formation energy's slope in the strain, with the atoms' chemical potentials fixed. The relaxation volume is that energy's slope in the pressure, where 1 Å³ is 6.24 meV/GPa. It's the crystal's change of volume at a fixed number of sites. An atom's listed neighbours are only its nearest, and may leave out bonds that are over about a tenth longer. A charged defect's values depend on where its electrons go, and have the Fermi level tied to the valence band's top unless they name the conduction band. Where a strain splits either edge, dipoles and slopes take its mean, while the series takes the highest valence state and the lowest conduction one. Under biaxial strain the crystal is a film on the named plane with a free face, and under uniaxial stress a bar along the named direction with free sides, both by linear elasticity. The values hold only for the printed form and its copies under the host's symmetry. Any form on an unlike site or along an unlike bond wasn't strained, though it can lie close in energy and have slopes of the other sign.", "notes": ["At the charge +2: In the search this pair lay above its separated parts at every Fermi level, so it isn't bound, and would last only while they can't move.", "All the methods share a supercell and k-point that needn't have the host's symmetry. Where an unpaired electron has nearly equal orbitals to choose from, that can pick one or turn the dipole."], "host_crystal": {"space_group": "P2_1/c", "a_b_c_Å": {"HSE06": [5.15, 5.197, 5.323], "DD-r²SCAN": [5.135, 5.199, 5.305], "r²SCAN": [5.153, 5.225, 5.33]}, "β_in_HSE06_degrees": 99.6, "volume_per_atom_Å3": {"HSE06": 11.71, "DD-r²SCAN": 11.65, "r²SCAN": 11.8}, "bulk_modulus_GPa": {"HSE06": 203, "DD-r²SCAN": 185, "r²SCAN": 176}, "elastic_constants_in_HSE06_GPa": {"C11": 344, "C12": 177, "C13": 107, "C15": 45, "C22": 393, "C23": 170, "C25": -6, "C33": 293, "C35": 1, "C44": 87, "C46": -10, "C55": 92, "C66": 130}, "band_gap_eV": {"HSE06": 5.3, "DD-r²SCAN": 6.02, "r²SCAN": 4.15}, "gap_under_pressure_meV_per_GPa": {"HSE06": -3.6, "DD-r²SCAN": 1.9, "r²SCAN": 0.8}, "dipole_to_add_per_unit_charge_for_the_conduction_band_in_HSE06_eV": [0.1, 3.7, -3.5, 0.0, -2.1, 0.0]}, "states": [{"charge": 2, "net_spin_μB": 0, "structure_in_HSE06": {"point_group_within_0.1_Å": "1", "in_words": "One Ta has 7 O at 1.94 to 2.21 Å, and lies on a site of Zr, which in the perfect crystal has 7 neighbours at a mean 2.15 Å. One H lies between the sites, with 1 O at 0.97 Å.", "nearest_atoms_Å": ["Ta 0.59 0.16 -1.35", "H -0.61 -0.13 1.38", "O -0.97 0.64 1.86", "O -0.55 1.55 -0.66", "O -1.03 -0.94 -1.61", "O 1.19 -1.26 0.01", "O -0.13 0.77 -3.17", "O 2.10 1.21 -2.26", "O 1.65 -1.37 -2.53", "O 1.70 1.16 0.27"]}, "Bader_charges_and_volumes_in_HSE06": "Ta +3.10 e and 8.9 Å³; H +0.60 e and 1.6 Å³; the perfect host's O -1.36 e and 12.7 Å³; the perfect host's Zr +2.73 e and 9.8 Å³", "elastic_dipole_eV": {"HSE06": [-7.5, -0.4, -0.1, -0.7, 0.7, 3.7], "DD-r²SCAN": [-9.4, -0.7, -3.5, -0.7, 1.1, 3.8], "r²SCAN": [-8.6, -0.5, -3.1, -0.6, 1.0, 3.6]}, "relaxation_volume_Å3": {"HSE06": -2.6, "DD-r²SCAN": -5.5, "r²SCAN": -5.1}, "relaxation_volume_with_the_Fermi_level_at_the_conduction_band_Å3": {"HSE06": -3.7, "DD-r²SCAN": -4.9, "r²SCAN": -4.9}, "slopes_of_the_formation_energy": {"meV_per_%_of_biaxial_strain": {"(0 0 1)": {"HSE06": 81, "DD-r²SCAN": 70, "r²SCAN": 63}}, "meV_per_%_of_strain_under_uniaxial_stress": {"[1 0 0]": {"HSE06": 77, "DD-r²SCAN": 96, "r²SCAN": 87}}}}, {"charge": 0, "net_spin_μB": 0, "structure_in_HSE06": {"point_group_within_0.1_Å": "1", "in_words": "One H lies between the sites, with 1 Ta at 1.75 Å and 1 Zr at 2.30 Å. One Ta has 1 H at 1.75 Å and 7 O at 1.96 to 2.31 Å, and lies on a site of Zr, which in the perfect crystal has 7 neighbours at a mean 2.15 Å. The host's other largest moves are O by 0.35 Å.", "nearest_atoms_Å": ["H -0.35 0.02 0.80", "Ta 0.35 -0.02 -0.80", "O -1.25 1.06 -1.14", "O -0.65 -1.71 -0.40", "O 1.15 1.48 0.44", "O -0.33 -0.64 -2.73", "O 1.94 -1.09 -1.82", "O 1.62 -1.07 0.70", "O 1.49 1.52 -2.09", "Zr -0.05 -2.09 1.66"]}, "Bader_charges_and_volumes_in_HSE06": "H -0.40 e and 5.5 Å³; Ta +2.93 e and 9.1 Å³", "elastic_dipole_eV": {"HSE06": [-2.3, -2.0, -5.7, 2.2, -0.4, 0.7], "DD-r²SCAN": [-2.4, -2.7, -4.9, 2.0, -0.2, 0.7], "r²SCAN": [-2.2, -2.9, -4.5, 2.1, -0.4, 0.6]}, "relaxation_volume_Å3": {"HSE06": -3.0, "DD-r²SCAN": -3.3, "r²SCAN": -3.1}, "slopes_of_the_formation_energy": {"meV_per_%_of_biaxial_strain": {"(0 0 1)": {"HSE06": -12, "DD-r²SCAN": 0, "r²SCAN": 3}}, "meV_per_%_of_strain_under_uniaxial_stress": {"[1 0 0]": {"HSE06": 5, "DD-r²SCAN": 9, "r²SCAN": 5}}}}, {"charge": -1, "net_spin_μB": 1, "structure_in_HSE06": {"point_group_within_0.04_Å": "1", "in_words": "One Ta has 1 H at 1.82 Å and 7 O at 2.07 to 2.30 Å, and lies on a site of Zr, which in the perfect crystal has 7 neighbours at a mean 2.15 Å. One H lies between the sites, with 1 Ta at 1.82 Å and 1 Zr at 2.15 Å. The host's other largest moves are O by 0.34 Å. The largest moments, in μB, are 0.69 on Ta.", "nearest_atoms_Å": ["Ta 0.34 0.03 -0.83", "H -0.35 0.00 0.85", "O -1.37 1.14 -1.18", "O -0.76 -1.70 -0.39", "Zr -0.15 -2.00 1.60", "O -0.37 -0.57 -2.75", "O 1.05 1.60 0.47", "O 1.61 -1.04 0.68", "O 1.94 -1.08 -1.92", "O 1.42 1.59 -2.13"]}, "Bader_charges_and_volumes_in_HSE06": "Ta +2.56 e and 10.5 Å³; H -0.46 e and 5.7 Å³", "elastic_dipole_eV": {"HSE06": [3.4, 0.1, -5.3, 2.5, -2.3, 0.4], "DD-r²SCAN": [4.2, -0.4, -2.7, 2.4, -2.3, 0.4], "r²SCAN": [3.2, -1.1, -3.2, 2.4, -2.5, 0.3]}, "relaxation_volume_Å3": {"HSE06": -0.5, "DD-r²SCAN": 0.8, "r²SCAN": 0.3}, "relaxation_volume_with_the_Fermi_level_at_the_conduction_band_Å3": {"HSE06": 0.0, "DD-r²SCAN": 0.5, "r²SCAN": 0.2}, "slopes_of_the_formation_energy": {"meV_per_%_of_biaxial_strain": {"(0 0 1)": {"HSE06": -94, "DD-r²SCAN": -73, "r²SCAN": -63}}, "meV_per_%_of_strain_under_uniaxial_stress": {"[1 0 0]": {"HSE06": -52, "DD-r²SCAN": -57, "r²SCAN": -52}}}}], "levels": [{"transition": "(+2/0)", "above_the_valence_band_eV": {"HSE06": 3.74, "DD-r²SCAN": 4.1, "r²SCAN": 2.95}, "growth_of_its_distance_from_the_valence_band_meV_per_GPa": {"HSE06": -1, "DD-r²SCAN": 7, "r²SCAN": 6}, "growth_of_its_distance_from_the_conduction_band_meV_per_GPa": {"HSE06": -2, "DD-r²SCAN": -5, "r²SCAN": -6}}, {"transition": "(0/-1)", "notes": ["In r²SCAN it lies outside the gap."], "above_the_valence_band_eV": {"HSE06": 4.95, "DD-r²SCAN": 5.33, "r²SCAN": 4.18}, "growth_of_its_distance_from_the_valence_band_meV_per_GPa": {"HSE06": 15, "DD-r²SCAN": 26, "r²SCAN": 21}, "growth_of_its_distance_from_the_conduction_band_meV_per_GPa": {"HSE06": -19, "DD-r²SCAN": -24, "r²SCAN": -20}}], "agreement_of_the_methods": "Each of the defect's volumes and slopes has 3 methods. Of the 14 that aren't close to zero, they differ on the sign of 3 (the biaxial slope for the charge 0 on (0 0 1), the volume of the charge -1 and the shift of (+2/0) from the valence band), and their range is a median 37% of the largest size. They differ on the order of the charges' volumes.", "series_in_HSE06": {"hydrostatic_pressure": {"volume_change_%": [-1.5, 0.0, 1.5], "pressure_GPa": [2.91, 0.0, -3.05], "band_gap_eV": [5.294, 5.296, 5.311], "charge_+2": {"change_in_formation_energy_meV": [-70, 0, 27], "the_same_at_the_conduction_band_meV": [-75, 0, 57], "mean_distance_from_Ta_to_its_5_nearest_O_Å": [2.012, 2.013, 2.015], "mean_distance_from_H_to_its_1_nearest_O_Å": [0.973, 0.974, 0.974]}, "charge_0": {"change_in_formation_energy_meV": [-53, 0, 55], "mean_distance_from_H_to_its_1_nearest_Ta_Å": [1.751, 1.751, 1.752], "mean_distance_from_Ta_to_its_1_nearest_H_Å": [1.751, 1.751, 1.752]}, "charge_-1": {"change_in_formation_energy_meV": [6, 0, 20], "mean_distance_from_Ta_to_its_1_nearest_H_Å": [1.811, 1.817, 1.823], "mean_distance_from_H_to_its_1_nearest_Ta_Å": [1.811, 1.817, 1.823]}, "(+2/0)_above_the_valence_band_eV": [3.751, 3.742, 3.756], "(0/-1)_above_the_valence_band_eV": [5.005, 4.947, 4.911]}, "biaxial_strain_on_(0 0 1)": {"strain_%": [-2.0, -1.0, 0.0, 1.0, 2.0], "stress_GPa": [-8.19, -4.09, 0.0, 3.97, 7.74], "volume_change_per_unit_strain": 1.05, "band_gap_eV": [5.553, 5.396, 5.296, 5.226, 5.17], "rise_of_the_valence_top_beyond_its_mean_slope_meV": [-42, -12, 0, -10, -36], "charge_+2": {"change_in_formation_energy_meV": [-224, -100, 0, 64, 96], "the_same_at_the_conduction_band_meV": [289, 100, 0, -77, -156], "mean_distance_from_Ta_to_its_5_nearest_O_Å": [1.997, 2.006, 2.013, 2.02, 2.025], "mean_distance_from_H_to_its_1_nearest_O_Å": [0.977, 0.975, 0.974, 0.973, 0.972]}, "charge_0": {"change_in_formation_energy_meV": [52, 16, 0, -11, -21], "mean_distance_from_H_to_its_1_nearest_Ta_Å": [1.777, 1.762, 1.751, 1.745, 1.741], "mean_distance_from_Ta_to_its_1_nearest_H_Å": [1.777, 1.762, 1.751, 1.745, 1.741]}, "charge_-1": {"change_in_formation_energy_meV": [242, 106, 0, -86, -161], "mean_distance_from_Ta_to_its_1_nearest_H_Å": [1.843, 1.829, 1.817, 1.809, 1.802], "mean_distance_from_H_to_its_1_nearest_Ta_Å": [1.843, 1.829, 1.817, 1.809, 1.802]}, "(+2/0)_above_the_valence_band_eV": [3.881, 3.8, 3.742, 3.705, 3.684], "(0/-1)_above_the_valence_band_eV": [5.136, 5.037, 4.947, 4.871, 4.807]}, "uniaxial_stress_along_[1 0 0]": {"strain_%": [-1.0, 0.0, 1.0], "stress_GPa": [-2.3, 0.0, 2.43], "volume_change_per_unit_strain": 0.47, "band_gap_eV": [5.296, 5.296, 5.285], "charge_+2": {"change_in_formation_energy_meV": [-78, 0, 69], "the_same_at_the_conduction_band_meV": [-78, 0, 47], "mean_distance_from_Ta_to_its_5_nearest_O_Å": [2.012, 2.013, 2.014], "mean_distance_from_H_to_its_1_nearest_O_Å": [0.973, 0.974, 0.975]}, "charge_0": {"change_in_formation_energy_meV": [-6, 0, 4], "mean_distance_from_H_to_its_1_nearest_Ta_Å": [1.744, 1.751, 1.758], "mean_distance_from_Ta_to_its_1_nearest_H_Å": [1.744, 1.751, 1.758]}, "charge_-1": {"change_in_formation_energy_meV": [51, 0, -53], "mean_distance_from_Ta_to_its_1_nearest_H_Å": [1.806, 1.817, 1.828], "mean_distance_from_H_to_its_1_nearest_Ta_Å": [1.806, 1.817, 1.828]}, "(+2/0)_above_the_valence_band_eV": [3.778, 3.742, 3.71], "(0/-1)_above_the_valence_band_eV": [5.003, 4.947, 4.89]}}, "run_times": ["HSE06 relaxation and search for lower states of the perfect supercell, in the DFT code (144 atoms): 37 s on one H200.", "HSE06 relaxation and search for lower states, in the DFT code, 3 runs (145 atoms): 32 to 41 s each on one H100.", "HSE06 relaxations and searches for lower states under strain of the perfect supercell, in the DFT code, 2 runs (144 atoms): 54 to 107 s each on one H100.", "HSE06 relaxations and searches for lower states under strain of the perfect supercell, in the DFT code (144 atoms): 51 s on one H200.", "HSE06 relaxations and searches for lower states under strain, in the DFT code, 3 runs (145 atoms): 205 to 224 s each on one H100.", "DD-r²SCAN relaxation and search for lower states of the perfect supercell, in the DFT code (144 atoms): 49 s on one H200.", "DD-r²SCAN relaxation and search for lower states, in the DFT code, 3 runs (145 atoms): 47 to 52 s each on one H100.", "r²SCAN relaxation and search for lower states of the perfect supercell, in the DFT code (144 atoms): 147 s on 8 vCPUs (AMD EPYC).", "r²SCAN relaxation and search for lower states, in the DFT code, 3 runs (145 atoms): 328 to 374 s each on 8 vCPUs (AMD EPYC 9755)."]}